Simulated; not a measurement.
{"material": "Pnnm Pd₂B(110) on P6₃mc Al₄SiC₄(10-10)", "family": "metals on semiconductors and insulators", "design": {"substrate": "Al4SiC4", "film": "Pd2B", "fit": 1}, "method": "One abrupt interface between two stoichiometric slabs in vacuum, at 0 K, with the film strained to the substrate. Indices are on the axes of each space group's standard setting. Each crystal was relaxed beforehand in r²SCAN+rVV10 in VASP. The learned potential PET-MAD ranked its faces and endings, and with D3 chose the arrangement, and but for magnetic metals and some other magnets set the film's thinning and inner displacements and each slab's far face, which DFT holds as they are. r²SCAN+rVV10 in our DFT code (PAW, 480 eV, dipole correction) relaxed up to 6 Å on each side of the interface, and the same atoms of each slab alone, for up to three pairs of endings. The values are those of the pair with the highest work of separation less the cost of its two cuts, which is the potential's less what the bare slabs gain in DFT. Band edges are those of the unstrained bulk crystals in HSE06, plus any spin–orbit shift from r²SCAN in VASP, lined up by the atoms' potentials in each slab's middle, and followed to the interface along any field there.", "check_against_measurements": {"summary": "The barriers were compared with published measurements on 249 pairs, whatever face was measured and with a pair's two barriers related by its measured gap, and were 0.45 eV off for electrons and 0.53 for holes (root mean square), with the largest misses on wide gaps. Their differences between two substrates under one metal beat predicting none, though for electrons only narrowly without the gaps of over 5 eV, but those between two metals on one substrate didn't: they were 0.44 eV off against 0.38, though 70% of those measured at 0.2 eV or more had the right sign. The works were compared with those of 62 pairs, mostly from liquid drops on ceramics or glass and then raised by 28% (the median by which the solid metals' calculated surface energies exceed their liquids' measured surface tensions), and were 0.76 J/m² too high on average, most of all on nitrides, SiC and diamond, and their differences were worse than predicting none (1.04 against 0.54 J/m²). The dipole is unchecked. Where two metals' barriers were calculated to differ by 0.65 eV or more, the measured difference was typically a third of that, so a ranking of metals is the calculation's, and may not hold in real contacts. The 25 electron barriers that were calculated at 0.6 eV or less, with 1.5 eV or more for holes, were 0.5 eV too low on average. About a fifth of the library was added after this comparison: most of its magnets, ordered alloys and semimetals, every crystal of over 24 atoms, and those with Pr, Nd or a noble gas. Eleven electron barriers with those metals, seven of them Cr's, were then 0.77 eV off, or 0.43 without Cr on BN, which was 2.2 eV too low. Three more were stopped unfinished.", "properties": {"electron barrier": {"bar": "missed, with an error in a change of substrate of 0.63 eV, against a bar of 0.40 and 1.31 for predicting no change", "least_change_taken_as_resolved": "0.65 eV"}, "hole barrier": {"bar": "missed, with an error in a change of substrate of 0.80 eV, against a bar of 0.40 and 1.71 for predicting no change", "least_change_taken_as_resolved": "0.8 eV"}}, "failed": {"a barrier's change between two metals on one substrate": "an error of 0.44 eV, against a bar of 0.40 and 0.38 for predicting no change", "work of separation": "an error in a change of 1.04 J/m², against a bar of 0.45 and 0.54 for predicting no change"}}, "known_limit": "Against measurements of liquid metals on crystals with a gap, this method's works of separation did worse than predicting no change. They are those of ideal, clean faces, and can be many times the measured ones, above all on diamond, SiC and nitrides.", "warnings": ["Nothing tests how far the two crystals would react in time, or whether this interface could be grown. Other faces, endings or oxygen contents can give very different values."], "caution": "Some of these results are doubtful; see the notes after them.", "substrate": {"formula": "Al4SiC4", "space_group": "P6_3mc", "lattice_lengths_A": [3.27, 3.27, 21.644], "face": "(10-10)", "cells_in_the_ending": 1, "outer_planes_before_relaxing": "Al₃C₂, Al₂Si₂C₄ at 0.9 Å, Al₃C₂ at 1.9 Å, Al₃C₂ at 2.8 Å", "on_the_relaxed_bare_face": "each element's outermost atom lies at a depth of 0.0 Å for C, 0.0 Å for Al and 1.1 Å for Si", "hse06_gap_eV": 1.93, "r2scan_rvv10_gap_without_spin_orbit_coupling_eV": 1.44, "spin_orbit_coupling_included": false, "bare_ionisation_energy_eV": 5.06, "bare_electron_affinity_eV": 3.13}, "film": {"formula": "Pd2B", "space_group": "Pnnm", "lattice_lengths_A": [4.702, 5.133, 3.137], "face": "(110)", "cells_in_the_ending": 1, "outer_planes_before_relaxing": "Pd, Pd at 1.1 Å, B₂ at 1.4 Å, Pd at 1.7 Å", "on_the_relaxed_bare_face": "each element's outermost atom lies at a depth of 0.0 Å for Pd and 1.1 Å for B", "note": "The lattice lengths are the unstrained crystal's, and the bare levels the strained film's.", "bare_work_function_eV": 4.48}, "fit": "3 cells of Pd₂B(110) on 1 of Al₄SiC₄(10-10), with [001] along [1-210], in 70.8 Å² and 216 atoms; the film is strained by +4.2% and +3.6% in the plane and −2.7% along its normal", "values": {"electron_barrier_eV": 1.03, "hole_barrier_eV": 0.9, "work_of_separation_J_per_m2": 2.39, "shortest_distance_across_A": 1.51, "interface_dipole_eV": 0.32}, "standard_errors": {}, "definitions": {"electron_barrier_eV": "The substrate's conduction edge less the Fermi level.", "hole_barrier_eV": "The Fermi level less the substrate's valence edge.", "work_of_separation_J_per_m2": "The energy to part the interface into two relaxed slabs, with the film still strained.", "shortest_distance_across_A": "The shortest distance between an atom of the substrate and one of the film.", "interface_dipole_eV": "How far joining raises the film's levels against the substrate's, from where a common vacuum level puts them."}, "search": ["the learned potential PET-MAD, with D3's dispersion, relaxed 32 placings, and has a work of separation of 2.46 J/m² for this one", "Al₄SiC₄ ends, before relaxing and in one cell of its face, in Al₃C₂, Al₂Si₂C₄ at 0.9 Å, Al₃C₂ at 1.9 Å, Al₃C₂ at 2.8 Å", "Pd₂B ends, before relaxing and in one cell of its face, in Pd, Pd at 1.1 Å, B₂ at 1.4 Å, Pd at 1.7 Å"], "other_endings": [], "bonding": "shortest distance across 1.51 Å (B–C, the film's atom first); contacts within 1.17 times their covalent radii and 0.7 Å of both atoms' shortest: B–C 1.4 per nm² at 1.51 Å, Pd–C 5.7 per nm² at 2.21–2.44 Å, Pd–Al 15.5 per nm² at 2.44–3.00 Å, Pd–Si 2.8 per nm² at 2.53–2.57 Å", "structure": {"cell_A": [[3.27, 0.0, 0.0], [0.0, 21.644, 0.0], [0.0, 0.0, 50.4]], "symbols": "Al Al Al C C Al Al Si Si C C C C Al Al Al C C Al Al Al C C Al Al Si Si C C C C Al Al Al C C Al Al Al C C Al Al Si Si C C C C Al Al Al C C Al Al Al C C Al Al Si Si C C C C Al Al Al C C Al Al Al C C Al Al Si Si C C C C Al Al Al C C Al Al Al C C Al Al Si Si C C C C Al Al Al C C Al Al Al C C Al Al Si Si C C C C Al Al Al C C Al Al Al C C Al Al Si Si C C C C Al Al Al C C Pd Pd B B Pd Pd Pd Pd B B Pd Pd Pd Pd B B Pd Pd Pd Pd B B Pd Pd Pd Pd B B Pd Pd Pd Pd B B Pd Pd Pd Pd B B Pd Pd Pd Pd B B Pd Pd Pd Pd B B Pd Pd Pd Pd B B Pd Pd Pd Pd B B Pd Pd Pd Pd B B Pd Pd", "substrate_atoms": 144, "positions_from_the_learned_potential_A": [[3.27, 9.3, 7.66], [3.26, 4.3, 8.09], [3.27, 13.11, 7.94], [3.27, 6.15, 8.14], [3.27, 11.26, 7.64], [1.63, 21.41, 8.57], [1.63, 11.01, 8.63], [1.63, 17.73, 9.02], [1.63, 6.82, 8.72], [1.64, 19.44, 8.59], [1.63, 8.72, 8.48], [1.63, 14.05, 8.81], [1.63, 3.31, 8.82], [3.27, 19.76, 9.59], [3.27, 15.06, 9.62], [3.27, 2.26, 9.55], [3.27, 17.05, 9.7], [3.27, 0.3, 9.38], [1.63, 9.03, 10.46], [1.64, 4.34, 10.61], [1.64, 13.1, 10.64], [1.64, 6.32, 10.68], [1.63, 11.21, 10.56], [3.27, 0.04, 11.41], [3.27, 10.83, 11.51], [3.27, 17.68, 11.62], [3.27, 6.87, 11.55], [3.27, 19.52, 11.5], [3.27, 8.74, 11.47], [3.27, 14.15, 11.57], [3.27, 3.29, 11.55], [1.63, 19.9, 12.46], [1.63, 15.11, 12.48], [1.63, 2.33, 12.44], [1.63, 17.08, 12.49], [1.63, 0.39, 12.38], [0.0, 9.04, 13.4], [0.0, 4.31, 13.4], [0.0, 13.14, 13.4], [0.0, 6.26, 13.4], [0.0, 11.23, 13.4], [1.64, 0.05, 14.34], [1.64, 10.88, 14.34], [1.64, 17.68, 14.34], [1.64, 6.86, 14.34], [1.64, 19.54, 14.34], [1.64, 8.71, 14.34], [1.64, 14.15, 14.34], [1.64, 3.33, 14.34], [0.0, 19.86, 15.29], [0.0, 15.13, 15.29], [0.0, 2.32, 15.29], [0.0, 17.09, 15.29], [0.0, 0.41, 15.29], [1.64, 9.04, 16.23], [1.64, 4.31, 16.23], [1.64, 13.14, 16.23], [1.64, 6.26, 16.23], [1.64, 11.23, 16.23], [0.0, 0.05, 17.17], [0.0, 10.88, 17.17], [0.0, 17.68, 17.17], [0.0, 6.86, 17.17], [0.0, 19.54, 17.17], [0.0, 8.71, 17.17], [0.0, 14.15, 17.17], [0.0, 3.33, 17.17], [1.63, 19.86, 18.12], [1.63, 15.13, 18.12], [1.63, 2.32, 18.12], [1.63, 17.09, 18.12], [1.63, 0.41, 18.12], [0.0, 9.04, 19.06], [0.0, 4.31, 19.06], [0.0, 13.14, 19.06], [0.0, 6.26, 19.06], [0.0, 11.23, 19.06], [1.63, 0.05, 20.01], [1.63, 10.88, 20.01], [1.63, 17.68, 20.01], [1.63, 6.86, 20.01], [1.63, 19.54, 20.01], [1.63, 8.71, 20.01], [1.63, 14.15, 20.01], [1.63, 3.33, 20.01], [3.27, 19.86, 20.95], [3.27, 15.13, 20.95], [3.27, 2.32, 20.95], [3.27, 17.09, 20.95], [3.27, 0.41, 20.95], [1.64, 9.04, 21.89], [1.64, 4.31, 21.89], [1.64, 13.14, 21.89], [1.64, 6.26, 21.89], [1.64, 11.23, 21.89], [0.0, 0.05, 22.84], [0.0, 10.88, 22.84], [0.0, 17.68, 22.84], [0.0, 6.86, 22.84], [0.0, 19.54, 22.84], [0.0, 8.71, 22.84], [0.0, 14.15, 22.84], [0.0, 3.33, 22.84], [1.63, 19.86, 23.78], [1.63, 15.13, 23.78], [1.63, 2.32, 23.78], [1.63, 17.09, 23.78], [1.63, 0.41, 23.78], [0.02, 9.1, 24.74], [3.25, 4.28, 24.66], [0.02, 13.12, 24.75], [3.26, 6.26, 24.66], [0.02, 11.2, 24.83], [1.64, 0.04, 25.71], [1.66, 10.84, 25.86], [1.65, 17.71, 25.59], [1.62, 6.85, 25.55], [1.64, 19.57, 25.7], [1.65, 8.7, 25.72], [1.66, 14.12, 25.63], [1.59, 3.3, 25.57], [0.01, 19.9, 26.68], [0.03, 15.14, 26.54], [3.19, 2.28, 26.56], [0.02, 17.12, 26.43], [0.0, 0.38, 26.75], [1.68, 8.69, 27.65], [1.55, 4.27, 27.36], [1.68, 13.13, 27.66], [1.6, 6.22, 27.36], [1.7, 11.11, 27.86], [0.04, 21.6, 28.71], [0.08, 10.43, 28.75], [0.04, 17.64, 28.25], [3.24, 6.63, 28.31], [0.04, 19.56, 28.61], [0.05, 8.43, 28.68], [0.05, 14.24, 28.35], [3.14, 3.35, 28.27], [1.67, 19.28, 29.62], [1.71, 15.17, 29.29], [1.46, 2.57, 29.31], [1.68, 17.12, 29.02], [1.69, 0.64, 29.72], [1.98, 15.1, 42.76], [0.34, 12.69, 41.7], [1.98, 11.29, 41.58], [0.35, 14.92, 41.53], [0.35, 9.94, 41.37], [1.98, 14.67, 40.14], [1.98, 11.78, 39.51], [0.34, 9.35, 38.45], [1.98, 15.16, 38.15], [0.34, 11.55, 38.16], [0.35, 13.75, 37.91], [1.98, 11.31, 36.83], [1.98, 15.69, 36.14], [0.3, 12.93, 35.33], [1.94, 11.68, 34.79], [0.31, 15.11, 34.86], [0.3, 10.26, 34.5], [1.92, 14.29, 33.75], [1.87, 11.8, 32.71], [0.32, 9.73, 31.56], [1.99, 8.41, 31.39], [0.2, 11.84, 31.4], [0.19, 14.0, 31.18], [1.8, 11.91, 30.05], [1.98, 0.68, 42.76], [0.34, 19.91, 41.7], [1.98, 18.51, 41.58], [0.35, 0.49, 41.53], [0.35, 17.15, 41.37], [1.98, 0.24, 40.14], [1.98, 18.99, 39.51], [0.34, 16.56, 38.45], [1.98, 0.73, 38.15], [0.34, 18.77, 38.16], [0.35, 20.97, 37.91], [1.98, 18.52, 36.83], [1.98, 1.26, 36.14], [0.35, 20.78, 35.03], [1.98, 19.43, 34.94], [0.38, 1.23, 34.74], [0.35, 18.09, 34.63], [2.04, 1.13, 33.38], [1.98, 19.58, 32.82], [0.25, 16.15, 32.86], [1.85, 15.26, 31.79], [0.3, 18.29, 32.32], [0.36, 21.43, 31.47], [1.89, 17.43, 31.2], [1.98, 7.89, 42.76], [0.34, 5.48, 41.7], [1.98, 4.08, 41.58], [0.35, 7.71, 41.53], [0.35, 2.72, 41.37], [1.98, 7.46, 40.14], [1.98, 4.56, 39.51], [0.34, 2.13, 38.45], [1.98, 7.94, 38.15], [0.34, 4.34, 38.16], [0.35, 6.54, 37.91], [1.98, 4.09, 36.83], [1.98, 8.48, 36.14], [0.43, 6.06, 35.12], [2.06, 4.71, 34.79], [0.34, 8.16, 34.8], [0.42, 3.35, 34.54], [1.98, 7.94, 33.41], [2.33, 5.23, 32.72], [0.57, 2.85, 31.7], [1.96, 1.17, 31.14], [0.77, 4.98, 31.41], [0.38, 7.19, 30.77], [2.54, 4.8, 30.0]], "relaxed_positions_A": [[3.27, 9.3, 7.66], [3.26, 4.3, 8.09], [3.27, 13.11, 7.94], [3.27, 6.15, 8.14], [3.27, 11.26, 7.64], [1.63, 21.41, 8.57], [1.63, 11.01, 8.63], [1.63, 17.73, 9.02], [1.63, 6.82, 8.72], [1.64, 19.44, 8.59], [1.63, 8.72, 8.48], [1.63, 14.05, 8.81], [1.63, 3.31, 8.82], [3.27, 19.76, 9.59], [3.27, 15.06, 9.62], [3.27, 2.26, 9.55], [3.27, 17.05, 9.7], [3.27, 0.3, 9.38], [1.63, 9.03, 10.46], [1.64, 4.34, 10.61], [1.64, 13.1, 10.64], [1.64, 6.32, 10.68], [1.63, 11.21, 10.56], [3.27, 0.04, 11.41], [3.27, 10.83, 11.51], [3.27, 17.68, 11.62], [3.27, 6.87, 11.55], [3.27, 19.52, 11.5], [3.27, 8.74, 11.47], [3.27, 14.15, 11.57], [3.27, 3.29, 11.55], [1.63, 19.9, 12.46], [1.63, 15.11, 12.48], [1.63, 2.33, 12.44], [1.63, 17.08, 12.49], [1.63, 0.39, 12.38], [0.0, 9.04, 13.4], [0.0, 4.31, 13.4], [0.0, 13.14, 13.4], [0.0, 6.26, 13.4], [0.0, 11.23, 13.4], [1.64, 0.05, 14.34], [1.64, 10.88, 14.34], [1.64, 17.68, 14.34], [1.64, 6.86, 14.34], [1.64, 19.54, 14.34], [1.64, 8.71, 14.34], [1.64, 14.15, 14.34], [1.64, 3.33, 14.34], [0.0, 19.86, 15.29], [0.0, 15.13, 15.29], [0.0, 2.32, 15.29], [0.0, 17.09, 15.29], [0.0, 0.41, 15.29], [1.64, 9.04, 16.23], [1.64, 4.31, 16.23], [1.64, 13.14, 16.23], [1.64, 6.26, 16.23], [1.64, 11.23, 16.23], [0.0, 0.05, 17.17], [0.0, 10.88, 17.17], [0.0, 17.68, 17.17], [0.0, 6.86, 17.17], [0.0, 19.54, 17.17], [0.0, 8.71, 17.17], [0.0, 14.15, 17.17], [0.0, 3.33, 17.17], [1.63, 19.86, 18.12], [1.63, 15.13, 18.12], [1.63, 2.32, 18.12], [1.63, 17.09, 18.12], [1.63, 0.41, 18.12], [0.0, 9.04, 19.06], [0.0, 4.31, 19.06], [0.0, 13.14, 19.06], [0.0, 6.26, 19.06], [0.0, 11.23, 19.06], [1.63, 0.05, 20.01], [1.63, 10.88, 20.01], [1.63, 17.68, 20.01], [1.63, 6.86, 20.01], [1.63, 19.54, 20.01], [1.63, 8.71, 20.01], [1.63, 14.15, 20.01], [1.63, 3.33, 20.01], [3.27, 19.86, 20.95], [3.27, 15.13, 20.95], [3.27, 2.32, 20.95], [3.27, 17.09, 20.95], [3.27, 0.41, 20.95], [1.64, 9.04, 21.89], [1.64, 4.31, 21.89], [1.64, 13.14, 21.89], [1.64, 6.26, 21.89], [1.64, 11.23, 21.89], [0.0, 0.05, 22.84], [0.0, 10.88, 22.84], [0.0, 17.68, 22.84], [0.0, 6.86, 22.84], [0.0, 19.54, 22.84], [0.0, 8.71, 22.84], [0.0, 14.15, 22.84], [0.0, 3.33, 22.84], [1.63, 19.86, 23.78], [1.63, 15.13, 23.78], [1.63, 2.32, 23.78], [1.63, 17.09, 23.78], [1.63, 0.41, 23.78], [0.01, 9.1, 24.75], [3.25, 4.28, 24.67], [0.01, 13.12, 24.76], [3.26, 6.25, 24.66], [0.02, 11.2, 24.84], [1.64, 0.05, 25.71], [1.66, 10.83, 25.88], [1.65, 17.72, 25.59], [1.62, 6.84, 25.55], [1.65, 19.58, 25.7], [1.65, 8.69, 25.72], [1.66, 14.13, 25.64], [1.59, 3.3, 25.57], [0.01, 19.92, 26.68], [0.04, 15.15, 26.55], [3.19, 2.29, 26.58], [0.03, 17.13, 26.43], [0.01, 0.39, 26.74], [1.68, 8.59, 27.65], [1.56, 4.27, 27.39], [1.68, 13.13, 27.72], [1.6, 6.22, 27.36], [1.7, 11.13, 27.87], [0.04, 21.65, 28.7], [0.08, 10.42, 28.72], [0.05, 17.67, 28.26], [3.24, 6.59, 28.36], [0.04, 19.58, 28.61], [0.05, 8.41, 28.68], [0.05, 14.26, 28.36], [3.15, 3.36, 28.28], [1.67, 19.32, 29.62], [1.71, 15.2, 29.28], [1.46, 2.58, 29.38], [1.69, 17.14, 29.02], [1.69, 0.64, 29.69], [1.96, 15.07, 42.81], [0.33, 12.66, 41.75], [1.96, 11.26, 41.63], [0.33, 14.89, 41.58], [0.33, 9.9, 41.42], [1.96, 14.64, 40.19], [1.96, 11.74, 39.56], [0.33, 9.31, 38.5], [1.96, 15.12, 38.2], [0.33, 11.52, 38.21], [0.33, 13.72, 37.96], [1.96, 11.27, 36.88], [1.96, 15.66, 36.19], [0.28, 12.91, 35.35], [1.92, 11.61, 34.84], [0.29, 15.1, 34.93], [0.29, 10.24, 34.56], [1.9, 14.35, 33.79], [1.85, 11.87, 32.78], [0.28, 9.74, 31.63], [1.96, 8.46, 31.42], [0.18, 11.86, 31.45], [0.18, 14.01, 31.12], [1.79, 11.79, 30.11], [1.96, 0.64, 42.81], [0.33, 19.88, 41.75], [1.96, 18.47, 41.63], [0.33, 0.46, 41.58], [0.33, 17.12, 41.42], [1.96, 0.21, 40.19], [1.96, 18.96, 39.56], [0.33, 16.53, 38.5], [1.96, 0.7, 38.2], [0.33, 18.73, 38.21], [0.33, 20.94, 37.96], [1.96, 18.49, 36.88], [1.96, 1.23, 36.19], [0.33, 20.73, 35.09], [1.97, 19.36, 35.02], [0.36, 1.18, 34.79], [0.33, 17.98, 34.7], [2.02, 1.06, 33.43], [1.93, 19.54, 32.91], [0.23, 16.17, 32.83], [1.84, 15.27, 31.79], [0.27, 18.39, 32.21], [0.3, 21.36, 31.6], [1.87, 17.48, 31.2], [1.96, 7.86, 42.81], [0.33, 5.45, 41.75], [1.96, 4.05, 41.63], [0.33, 7.67, 41.58], [0.33, 2.69, 41.42], [1.96, 7.42, 40.19], [1.96, 4.53, 39.56], [0.33, 2.1, 38.5], [1.96, 7.91, 38.2], [0.33, 4.31, 38.21], [0.33, 6.51, 37.96], [1.96, 4.06, 36.88], [1.96, 8.44, 36.19], [0.43, 6.03, 35.18], [2.05, 4.66, 34.83], [0.32, 8.13, 34.84], [0.39, 3.3, 34.6], [1.94, 7.95, 33.44], [2.41, 5.25, 32.77], [0.8, 2.92, 31.79], [1.87, 1.05, 31.14], [0.87, 5.06, 31.45], [0.38, 7.21, 30.78], [2.62, 4.77, 30.07]], "largest_force_eV_per_A": 0.035}, "notes_on_the_results": {"warnings": ["The slab of Al₄SiC₄ carries a field, by which its levels are put 0.20 eV higher at the interface than in its middle. The values are less sure for that.", "Alone, the slab of Al₄SiC₄ has states deep in its gap, as a face that isn't fully reconstructed does. Its bare levels, the dipole and the work may therefore be far from a real surface's, and so may the line-up where the crystals hardly bond.", "The joined cell has rearranged, moving an atom of Pd in Pd₂B by 2.0 Å, and another search could end elsewhere."]}, "run_times": ["structure search with the learned potential PET-MAD and D3 (216 atoms): 568 s on 16 vCPUs (Intel Xeon).", "r²SCAN+rVV10 potentials and edges of a bulk crystal in our DFT code (18 atoms): 5 s on 16 vCPUs (AMD EPYC).", "HSE06 band edges of a bulk crystal in our DFT code (18 atoms): 8 s on 16 vCPUs (AMD EPYC).", "r²SCAN+rVV10 relaxation of a slab in our DFT code, 3 runs (72 to 216 atoms): 221 to 1,263 s each on 16 vCPUs (Intel Xeon).", "r²SCAN+rVV10 single point of a slab in our DFT code, 3 runs (72 to 216 atoms): 84 to 640 s each on 16 vCPUs (Intel Xeon)."]}